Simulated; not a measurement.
{"series": "Local modes of N_O–H_i in rutile GeO₂, by charge", "what_changes": "the charge", "about": "These values are gathered from the members' own records, and the series may have further members that aren't given here. A pair of members is compared in the methods that have both. The methods disagree on it if two put it in opposite orders, each by more than any stated margin, and it's otherwise too close to tell if one is within that margin. Signs are counted likewise. A percentage is null where the mean size is within the margin. Agreement between methods doesn't show that they're right.", "quantities": [{"quantity": "the harmonic wavenumber of the highest local vibrational mode of the defect's light atoms and their neighbours, in cm⁻¹", "methods_and_checks": ["Plane-wave PAW DFT in VASP, by finite displacements, in cells of 64 to 224 sites. Each method relaxes the defect itself, on one fixed lattice. A mode counts as local only outside the host's phonon bands, so a defect with none may still vibrate faster than one whose mode lies in a gap between them. Another method's value is for the mode that is highest in r²SCAN, though it may not be that method's own highest. It's r²SCAN's value times their ratio, which may be from a smaller cell or fewer k-points. A small v is a vacancy. For modes of H, r²SCAN passed a check against 43 measured lines, mostly stretches, in Si, Ge, III–V and II–VI compounds and oxides. Taking the anharmonic fundamental where one is given, it was 3.3% off on average and 12% at worst, and its changes between defects in one host were 15% off, with the right sign in all 61 that were over 3%. Ten of those stretches have only a harmonic value, which was 5% too high on average. With the same anharmonic shifts, HSE06 was about 4% off (mostly too high), PBEsol 6% (mostly too low) and RPBE 3%."], "members": [{"member": "0", "note": "In r²SCAN it lies 295% above the host's phonon bands. The light atom with the largest share is H (94%), which is nearest to N at 1.02 Å.", "r²SCAN": 3409.0, "HSE06": 3449.0, "PBEsol": 3216.0, "RPBE": 3327.0}, {"member": "+1", "note": "In r²SCAN it lies 283% above the host's phonon bands. The light atom with the largest share is H (94%), which is nearest to O at 0.99 Å.", "r²SCAN": 3305.0, "HSE06": 3395.0, "PBEsol": 2989.0, "RPBE": 3150.0}], "agreement": {"margin": 10.0, "all methods": {"on_each_member's_sign": {"agree": 2, "disagree": 0}, "on_each_pair's_order": {"agree": 1, "disagree": 0}}, "HSE06 against r²SCAN": {"on_each_member's_sign": {"agree": 2, "disagree": 0}, "on_each_pair's_order": {"agree": 1, "disagree": 0}, "mean_difference": 65.0, "mean_absolute_difference_as_percent_of_the_mean_size": 1.9, "mean_absolute_difference_in_changes_between_members_as_percent_of_their_mean_size": 48.1}, "PBEsol against r²SCAN": {"on_each_member's_sign": {"agree": 2, "disagree": 0}, "on_each_pair's_order": {"agree": 1, "disagree": 0}, "mean_difference": -254.0, "mean_absolute_difference_as_percent_of_the_mean_size": 7.6, "mean_absolute_difference_in_changes_between_members_as_percent_of_their_mean_size": 118.3}, "RPBE against r²SCAN": {"on_each_member's_sign": {"agree": 2, "disagree": 0}, "on_each_pair's_order": {"agree": 1, "disagree": 0}, "mean_difference": -118.0, "mean_absolute_difference_as_percent_of_the_mean_size": 3.5, "mean_absolute_difference_in_changes_between_members_as_percent_of_their_mean_size": 70.2}}}]}